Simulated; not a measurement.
{"formula": "Y3Al2Ge2", "space_group": "Immm", "property": "Bader charges", "method": {"name": "r²SCAN, with Bader's analysis of the density", "program": "our DFT code", "known_error": "In our tests on over 100 crystals, our DFT code's and VASP's mean charges of an element differed by 0.01 e in the median, and by about 0.3 e at most, in perchlorates, where our DFT code's match a calculation with all the electrons."}, "notes": ["A Bader charge is not an oxidation state: in a salt it's usually smaller, and in an alloy it also counts how the atoms share the space.", "Our own script averages the atoms' charges, and gives any maximum of the density on a bond between two like atoms of a non-metal or metalloid to those atoms.", "Electrons between the atoms, as in an electride, count as an atom's unless the density has a maximum there."], "caution": "Some of these results are doubtful; see the notes after them.", "values": {"mean_charges_e": {"Y": 1.53, "Al": null, "Ge": -2.38}, "mean_basin_volumes_Å3": {"Y": 17.5, "Al": 17.1, "Ge": 33.9}, "electrons_outside_the_atoms_per_formula_unit": null}, "structure": {"cell": {"a": 3.994, "b": 4.277, "c": 18.498}, "sites": [["Y", "2a", 0, 0, 0], ["Y", "4j", 0.5, 0, 0.1867], ["Al", "4i", 0, 0, 0.4326], ["Ge", "4j", 0.5, 0, 0.3497]], "relaxed_in": "r²SCAN", "starting_structure": "a guess, made by putting other elements into a structure that a learned potential had relaxed, and scaling its cell"}, "ground_state": {"method": "r²SCAN", "program": "our DFT code", "energy_above_hull_meV_per_atom": 12, "magnetic_order": "ferromagnetic", "kind_of_order_is_decided_in_this_method": false}, "notes_on_the_results": {"notes": ["The density has maxima away from the nuclei, whose 0.60 electrons per formula unit belong to no atom.", "Some are so faint that a small change of the density could remove them. Al has +0.39 e with them and about +0.08 without, so its charge is not settled.", "The basins leave out 2% of the cell, where the density is under 0.001 electrons per bohr³ or belongs to no atom.", "The remaining notes are on the crystal's structure and ground state.", "The magnetic order is undecided, since the lowest states are too close to rank with confidence. DFT often gives a metal weak moments that the real one lacks, so this one's may not be real."]}, "run_times": {"this_property": ["Our DFT code, r²SCAN single point with Bader charges (7 atoms, 640 k-points, spin-polarised): 23 s on 16 vCPUs (AMD EPYC)."]}}